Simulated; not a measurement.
{"property": "nucleation of a metal on a surface: a small cluster, flat against heaped", "metal": "Bi", "atoms": 5, "substrate": "Pt(111)", "series": ["Bi clusters on Pt(111), by the number of atoms", "Clusters of 5 atoms on Pt(111), by the metal", "Clusters of 5 Bi atoms, by the substrate"], "slab": "The slab was cut from the bulk crystal, and its lowest 32 atoms are held. Its cell has 64 atoms.", "method": "Plane-wave PAW DFT, with a dipole correction, a 3×3 k-mesh and 0.15 eV of Gaussian smearing, from which the energies are extrapolated to none. r²SCAN+rVV10 (cutoff 570 eV) chose the structures. RPBE (420 eV) and PBEsol (420 eV) relaxed those again wherever they give a value, with no wider search. Each of these has its own lattice constant. In the DFT code each final energy had a search for lower electronic states with collinear spins, which doesn't try every magnetic order. There is no spin–orbit, zero-point or thermal term, and no vibrations were calculated. The free atom is in each method's lowest state, which needn't be the real atom's.", "search": "The learned potentials PET-MAD-S v1.6.0 and PET-OMat-S v1.0.0 (with D3) relaxed 200 random, grown and altered starts, and any that split or came within 4.3 Å of its periodic image was dropped. r²SCAN+rVV10 at 450 eV on a 2×2 k-mesh shifted off Γ began to relax 10 of their low structures, and went on with 4, of which 3 had the full settings. A potential also chose some of the relaxations' steps, but every structure here ends on DFT's own forces (at most 0.06 eV/Å, or 0.08 in the other relaxed methods).", "definitions": "A cluster is heaped if an atom sits on top of others, or stands over 1.2 Å above one and clearly further from the slab, so an upright one counts. Any other is called flat, and can be tilted, puckered or even three-dimensional. Either may be a saddle. One under which a bond of the slab has parted counts apart, as reacted. Reactions, alloying and defects weren't searched for. But for their difference, the energies are of the lower of flat and heaped, and a positive binding is a gain.", "known_errors": "This method missed our own marks against measurements. In r²SCAN+rVV10, dimers' binding on metals had a median error of 47% (0.09 eV; always guessing the measured median gives 34%), too strong in 6 of 14, with the right sign in 10 of 11 changes over 0.1 eV. Lone atoms' binding, nearly all on metals, had a median error of 26% (0.53 eV; always guessing the measured median gives 15%), too strong in 21 of 26, with the right sign in 48 of 62 changes over 0.1 eV. Whether the flat cluster of six is the lower gave the observed wetting in 50 of 59 pairs, and wrongly said 'wets' in 9 and 'does not wet' in 0, while guessing that metals alone are wetted gets 50. No nitride, silica or passivated face was among these. A search of twice the effort from another seed, on 25 random pairs of this sort, ended over 0.1 eV lower for 8 of 129 structures and as much higher for 1 (by at most 1.2 eV, or 11% of that one's binding against free atoms). It found 6 forms that the first hadn't, and missed 3. With a denser mesh (and a metal one layer thicker) or a wider sheet, the binding per atom of 12 clusters of four against free atoms moved by at most 0.09 eV (2%). Heaped less flat moved by at most 0.11 eV (10% of its mean size), but for one case whose new search missed the lowest heap, by 2.0 eV.", "doubts": ["Some of these results are doubtful; see the notes after them."], "energies_eV": {"heaped less flat, for the whole cluster (positive if flat is lower)": {"r²SCAN+rVV10": 2.47, "RPBE": 1.85, "PBEsol": 2.14}, "binding per atom, against lone adatoms": {"r²SCAN+rVV10": -0.46, "RPBE": -0.47, "PBEsol": -0.42}, "binding of the last atom, against a lone adatom": {"r²SCAN+rVV10": -0.89, "RPBE": -0.88, "PBEsol": -0.79}, "binding per atom, against free atoms": {"r²SCAN+rVV10": 4.15, "RPBE": 3.38, "PBEsol": 4.37}, "binding against two clusters, of 3 and 2 atoms": {"r²SCAN+rVV10": -0.83, "RPBE": -0.93, "PBEsol": -0.78}}, "agreement_on_the_sign": {"heaped less flat, for the whole cluster (positive if flat is lower)": "all 3 methods agree", "binding per atom, against lone adatoms": "all 3 methods agree"}, "structures_in_r²SCAN+rVV10": {"surface_cell_ang": [[11.1, 0.0], [5.55, 9.62]], "flat": {"shape": "planar", "raised_atoms": 0, "distances_between_neighbours_ang": [3.39, 3.48, 3.54, 3.57], "each_atom's_nearest_in_the_slab_ang": ["Pt 2.63, Pt 2.65, Pt 2.81", "Pt 2.63, Pt 2.63, Pt 2.80", "Pt 2.63, Pt 2.73, Pt 2.78", "Pt 2.63, Pt 2.64, Pt 2.78", "Pt 2.71, Pt 2.72, Pt 2.73"], "heights_over_the_clean_slab's_highest_atom_but_H_ang": [2.19, 2.17, 2.24, 2.18, 2.3], "largest_move_of_a_slab_atom_but_H_ang": 0.19, "bader_charge_e": 2.86, "atoms'_Hirshfeld_moments_muB": [0.0, 0.0, 0.0, 0.0, 0.0], "moment_of_the_cell_muB": 6.4, "work_function_eV": 3.85, "binding_within_the_cluster_lifted_off_and_frozen_eV": 3.94, "binding_of_that_frozen_cluster_to_the_slab_eV": 16.81, "distance_to_its_periodic_image_ang": 4.8, "atoms_from_its_middle_ang": ["Bi 3.43 -0.95 -0.03", "Bi -0.81 -3.39 -0.05", "Bi 2.05 2.15 0.02", "Bi -3.85 2.00 -0.04", "Bi -0.82 0.18 0.09"], "nearest_slab_atoms_ang": ["Pt -2.28 -3.83 -2.18", "Pt 1.95 3.53 -2.21", "Pt -3.55 3.51 -2.16", "Pt 0.67 -3.83 -2.17", "Pt 4.83 -1.47 -2.19", "Pt -5.01 0.97 -2.16", "Pt 1.94 -1.42 -2.17", "Pt -0.81 -1.46 -2.07", "Pt -2.22 1.04 -2.08", "Pt 0.60 1.05 -2.08", "Pt 3.43 1.01 -2.04"]}, "heaped": {"shape": "three-dimensional", "raised_atoms": 1, "distances_between_neighbours_ang": [3.16, 3.16, 3.16, 3.17, 3.44, 3.45, 3.8, 3.81], "each_atom's_nearest_in_the_slab_ang": ["Pt 2.67, Pt 2.76, Pt 2.78", "Pt 4.13", "Pt 2.67, Pt 2.75, Pt 2.79", "Pt 2.67, Pt 2.75, Pt 2.79", "Pt 2.67, Pt 2.76, Pt 2.78"], "heights_over_the_clean_slab's_highest_atom_but_H_ang": [2.31, 4.16, 2.3, 2.3, 2.31], "largest_move_of_a_slab_atom_but_H_ang": 0.3, "bader_charge_e": 2.29, "atoms'_Hirshfeld_moments_muB": [0.0, 0.0, 0.0, 0.0, 0.0], "moment_of_the_cell_muB": 0.0, "work_function_eV": 4.1, "binding_within_the_cluster_lifted_off_and_frozen_eV": 6.57, "binding_of_that_frozen_cluster_to_the_slab_eV": 11.71, "distance_to_its_periodic_image_ang": 6.2, "atoms_from_its_middle_ang": ["Bi 1.72 1.90 -0.36", "Bi 0.00 -0.01 1.48", "Bi 1.72 -1.91 -0.38", "Bi -1.73 -1.89 -0.38", "Bi -1.72 1.90 -0.37"], "nearest_slab_atoms_ang": ["Pt -2.88 -2.42 -2.73", "Pt 2.88 -2.42 -2.72", "Pt 2.87 2.45 -2.71", "Pt -2.87 2.45 -2.71", "Pt 0.00 -2.47 -2.44", "Pt 0.00 2.48 -2.44", "Pt 1.44 0.01 -2.38", "Pt -1.44 0.02 -2.39"]}}, "lone_adatom": {"binding_against_the_free_atom_eV": {"r²SCAN+rVV10": 4.62, "RPBE": 3.85, "PBEsol": 4.79}, "in_r²SCAN+rVV10": {"each_atom's_nearest_in_the_slab_ang": ["Pt 2.65, Pt 2.65, Pt 2.65"], "heights_over_the_clean_slab's_highest_atom_but_H_ang": [2.13], "largest_move_of_a_slab_atom_but_H_ang": 0.13, "bader_charge_e": 0.79, "atoms'_Hirshfeld_moments_muB": [0.0], "moment_of_the_cell_muB": 0.0, "work_function_eV": 5.06}}, "free_atom's_unpaired_electrons": {"r²SCAN+rVV10": 3.0, "RPBE": 3.0, "PBEsol": 3.0}, "clean_slab_in_r²SCAN+rVV10": {"work_function_eV": 5.83}, "other_runs": "Those of the lone adatom, the clean slab and the other references are in this pair's record of two atoms, and each smaller cluster's in its own.", "notes_on_the_results": {"doubts": ["With 3 and 5 Bi a learned potential gave a lower structure that came too near its periodic image, such as an endless chain, so a larger cell may hold a lower and longer shape.", "The program questioned the state or energy of the lone adatom in r²SCAN+rVV10 (unconfirmed_nonmagnetic_state), the heaped cluster of 4 in r²SCAN+rVV10 (unconfirmed_nonmagnetic_state), the heaped cluster in r²SCAN+rVV10 (unconfirmed_nonmagnetic_state) and the clean slab in r²SCAN+rVV10 (unconfirmed_nonmagnetic_state)."]}, "run_times": ["search for a cluster's structures on the learned potential PET-MAD-S v1.6.0 (69 atoms): 347 s on 8 vCPUs (Intel Xeon).", "search for a cluster's structures on the learned potential PET-OMat-S v1.0.0 (69 atoms): 214 s on 8 vCPUs (AMD EPYC).", "r²SCAN+rVV10 points of a first look at a cluster (first steps chosen on PET-MAD-S v1.6.0, corrected to them), in the DFT code, 2 runs (69 atoms): 18 to 26 s each on one H100.", "r²SCAN+rVV10 points of a first look at a cluster (first steps chosen on PET-OMat-S v1.0.0, corrected to them), in the DFT code, 8 runs (69 atoms): 16 to 33 s each on one H100.", "r²SCAN+rVV10 points that relax a cluster (first steps chosen on PET-OMat-S v1.0.0, corrected to them), in the DFT code (69 atoms): 13 s on one H100.", "r²SCAN+rVV10 points that relax a cluster, with the search for lower states (first steps chosen on PET-OMat-S v1.0.0, corrected to them), in the DFT code, 2 runs (69 atoms): 84 to 115 s each on one H100.", "r²SCAN+rVV10 points that relax a cluster, with the search for lower states (first steps chosen on PET-MAD-S v1.6.0, corrected to them), in the DFT code (69 atoms): 81 s on one H100.", "RPBE points that relax a cluster, with the search for lower states (first steps chosen on PET-OMat-S v1.0.0, corrected to them), in the DFT code (69 atoms): 33 s on one H100.", "PBEsol points that relax a cluster, with the search for lower states (first steps chosen on PET-OMat-S v1.0.0, corrected to them), in the DFT code (69 atoms): 29 s on one H100.", "r²SCAN+rVV10 single points of a cluster lifted off its slab, with the search for lower states, in the DFT code, 2 runs (5 atoms): 13 to 15 s each on one H100.", "RPBE points that relax a cluster, with the search for lower states (first steps chosen on PET-MAD-S v1.6.0, corrected to them), in the DFT code (69 atoms): 29 s on one H100.", "PBEsol points that relax a cluster, with the search for lower states (first steps chosen on PET-MAD-S v1.6.0, corrected to them), in the DFT code (69 atoms): 29 s on one H100."]}